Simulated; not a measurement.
{"series": "Adsorption of MeSH on monoclinic HfO₂(-111)", "what_changes": "how the surface is ended", "about": "These values are gathered from the members' own records, and the series may have further members that aren't given here. A pair of members is compared in the methods that have both. The methods disagree on it if two put it in opposite orders, each by more than any stated margin, and it's otherwise too close to tell if one is within that margin. Signs are counted likewise. A percentage is null where the mean size is within the margin. Agreement between methods doesn't show that they're right.", "quantities": [{"quantity": "adsorption energy, in eV", "methods_and_checks": ["Plane-wave PAW DFT, with one adsorbate in a periodic slab's cell. A learned potential proposed the poses, r²SCAN+rVV10 relaxed the best, and the other functionals took its lowest structure, which they relaxed again on metals and left as it was elsewhere, so another form may be lower in them. Each value is for the lowest structure found in which the adsorbate stays whole, counted from the clean slab and the free adsorbate, and is negative for binding. A member that reacted in every start, or in effect in its lowest structure, is missing. Reactions weren't searched for and no barrier was calculated, so a member with no remark on a lower product may be only metastable too. Members can also differ in their cell, as each one's coverage shows, and unlike surfaces in their slab's thickness and in how fully they're ended."], "members": [{"member": "bare monoclinic HfO₂(-111)", "note": "0.8 per nm²; S bonded to the surface's Hf at 2.76 Å, hydrogen-bonded; the search also met a lower product of a reaction, at -1.65 eV in r²SCAN+rVV10; its class is unchecked against measurements", "r²SCAN+rVV10": -1.12, "rev-vdW-DF2": -0.99, "RPBE-D3": -0.94, "HSE06-D3": -1.17, "ωB97M-V": -1.09}, {"member": "fluorinated monoclinic HfO₂(-111), with 18.3 F per nm²", "note": "0.8 per nm²; S bonded to the surface's Hf at 2.92 Å, with 1 Hf–F bond of the slab opened; counted from a metastable form of the clean slab; its class is unchecked against measurements", "r²SCAN+rVV10": -0.91, "rev-vdW-DF2": -0.74, "RPBE-D3": -0.6, "HSE06-D3": -0.97, "ωB97M-V": -0.88}, {"member": "hydroxylated monoclinic HfO₂(-111), with 2.3 terminal OH and 2.3 bridging OH per nm²", "note": "0.8 per nm²; S bonded to the surface's Hf at 2.80 Å, hydrogen-bonded; its class is unchecked against measurements", "r²SCAN+rVV10": -1.05, "rev-vdW-DF2": -0.92, "RPBE-D3": -0.88, "HSE06-D3": -1.11, "ωB97M-V": -1.02}], "agreement": {"margin": 0.05, "all methods": {"on_each_member's_sign": {"agree": 3, "disagree": 0}, "on_each_pair's_order": {"agree": 3, "disagree": 0}}, "rev-vdW-DF2 against r²SCAN+rVV10": {"on_each_member's_sign": {"agree": 3, "disagree": 0}, "on_each_pair's_order": {"agree": 3, "disagree": 0}, "mean_difference": 0.143, "mean_absolute_difference_as_percent_of_the_mean_size": 14.0, "mean_absolute_difference_in_changes_between_members_as_percent_of_their_mean_size": 19.0}, "RPBE-D3 against r²SCAN+rVV10": {"on_each_member's_sign": {"agree": 3, "disagree": 0}, "on_each_pair's_order": {"agree": 3, "disagree": 0}, "mean_difference": 0.22, "mean_absolute_difference_as_percent_of_the_mean_size": 21.4, "mean_absolute_difference_in_changes_between_members_as_percent_of_their_mean_size": 66.7}, "HSE06-D3 against r²SCAN+rVV10": {"on_each_member's_sign": {"agree": 3, "disagree": 0}, "on_each_pair's_order": {"agree": 3, "disagree": 0}, "mean_difference": -0.0567, "mean_absolute_difference_as_percent_of_the_mean_size": 5.5, "mean_absolute_difference_in_changes_between_members_as_percent_of_their_mean_size": 4.8}, "ωB97M-V against r²SCAN+rVV10": {"on_each_member's_sign": {"agree": 3, "disagree": 0}, "on_each_pair's_order": {"agree": 3, "disagree": 0}, "mean_difference": 0.03, "mean_absolute_difference_as_percent_of_the_mean_size": 2.9, "mean_absolute_difference_in_changes_between_members_as_percent_of_their_mean_size": 0.0}}}]}